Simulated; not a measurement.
{"series": "Adsorption of NHx on Ge(100)-(2×1), with one H on each dimer atom", "what_changes": "the number of H", "about": "These values are gathered from the members' own records, and the series may have further members that aren't given here. A pair of members is compared in the methods that have both. The methods disagree on it if two put it in opposite orders, each by more than any stated margin, and it's otherwise too close to tell if one is within that margin. Signs are counted likewise. A percentage is null where the mean size is within the margin. Agreement between methods doesn't show that they're right.", "quantities": [{"quantity": "adsorption energy, in eV", "methods_and_checks": ["Plane-wave PAW DFT, with one adsorbate in a periodic slab's cell. A learned potential proposed the poses, r²SCAN+rVV10 relaxed the best, and the other functionals took its lowest structure, which they relaxed again on metals and left as it was elsewhere, so another form may be lower in them. Each value is for the lowest structure found in which the adsorbate stays whole, counted from the clean slab and the free adsorbate, and is negative for binding. A member that reacted in every start, or in effect in its lowest structure, is missing. Reactions weren't searched for and no barrier was calculated, so a member with no remark on a lower product may be only metastable too. Members can also differ in their cell, as each one's coverage shows, and unlike surfaces in their slab's thickness and in how fully they're ended."], "members": [{"member": "N", "note": "0.8 per nm²; N bonded to the surface's Ge at 1.82 Å, with 1 Ge–Ge bond of the slab opened; the search also met a lower product of a reaction, at -3.84 eV in r²SCAN+rVV10; its class is unchecked against measurements", "r²SCAN+rVV10": -3.26, "rev-vdW-DF2": -3.6, "RPBE-D3": -3.43, "HSE06-D3": -3.17, "ωB97M-V": -3.02}, {"member": "NH2", "note": "0.8 per nm²; N bonded to the surface's Ge at 1.86 Å, with 1 Ge–Ge bond of the slab opened; the search also met a lower product of a reaction, at -1.90 eV in r²SCAN+rVV10; its class is unchecked against measurements", "r²SCAN+rVV10": -1.28, "rev-vdW-DF2": -1.4, "RPBE-D3": -1.28, "HSE06-D3": -1.34, "ωB97M-V": -1.42}, {"member": "NH3", "note": "0.8 per nm²; no bond to the surface; its class is unchecked against measurements", "r²SCAN+rVV10": -0.27, "rev-vdW-DF2": -0.23, "RPBE-D3": -0.24, "HSE06-D3": -0.28, "ωB97M-V": -0.32}], "agreement": {"margin": 0.05, "all methods": {"on_each_member's_sign": {"agree": 3, "disagree": 0}, "on_each_pair's_order": {"agree": 3, "disagree": 0}}, "rev-vdW-DF2 against r²SCAN+rVV10": {"on_each_member's_sign": {"agree": 3, "disagree": 0}, "on_each_pair's_order": {"agree": 3, "disagree": 0}, "mean_difference": -0.14, "mean_absolute_difference_as_percent_of_the_mean_size": 10.4, "mean_absolute_difference_in_changes_between_members_as_percent_of_their_mean_size": 12.7}, "RPBE-D3 against r²SCAN+rVV10": {"on_each_member's_sign": {"agree": 3, "disagree": 0}, "on_each_pair's_order": {"agree": 3, "disagree": 0}, "mean_difference": -0.0467, "mean_absolute_difference_as_percent_of_the_mean_size": 4.2, "mean_absolute_difference_in_changes_between_members_as_percent_of_their_mean_size": 6.7}, "HSE06-D3 against r²SCAN+rVV10": {"on_each_member's_sign": {"agree": 3, "disagree": 0}, "on_each_pair's_order": {"agree": 3, "disagree": 0}, "mean_difference": 0.00667, "mean_absolute_difference_as_percent_of_the_mean_size": 3.3, "mean_absolute_difference_in_changes_between_members_as_percent_of_their_mean_size": 5.0}, "ωB97M-V against r²SCAN+rVV10": {"on_each_member's_sign": {"agree": 3, "disagree": 0}, "on_each_pair's_order": {"agree": 3, "disagree": 0}, "mean_difference": 0.0167, "mean_absolute_difference_as_percent_of_the_mean_size": 8.9, "mean_absolute_difference_in_changes_between_members_as_percent_of_their_mean_size": 12.7}}}]}